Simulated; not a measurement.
{"formula": "RbCm(SO4)2", "space_group": "P2/c", "property": "effective masses", "method": {"name": "r²SCAN without spin–orbit coupling or phonons, as the bare bands' conductivity masses, averaged over each edge's carriers at 300 K", "program": "The DFT code and BoltzTraP2 26.3.1"}, "notes": ["A carrier's mass is the harmonic mean over directions.", "The distance to the next band is the least at one k-point, among the states within 0.1 eV of the edge.", "The moments are held in their order, which a real crystal may have lost at 300 K. Another order, even of nearly the same energy, can halve or double a heavy mass.", "Values are capped at 50 mₑ. A heavier mass is only rough, and the interpolation's noise can make it far too light.", "In reality an actinide's 5f bands are much changed by spin–orbit coupling and by correlation, which are left out, so the figures for any edge that is made of them are only a rough guide.", "Coordinates of k are in the reciprocal axes of the conventional cell.", "The remaining notes are on the crystal's structure and ground state.", "Nearly all the compounds of Cm from which the hull is built are copies of like elements' compounds, so a missing competing phase is likelier than usual.", "The gap in r²SCAN is typically 20 to 30% too narrow, by our tests.", "With spin–orbit coupling a gap in r²SCAN is usually too narrow, so it needn't be nearer the real one than the gap without.", "r²SCAN can choose the wrong magnetic order, or give one to a crystal that really has none."], "caution": "Some of these results are doubtful; see the notes after them.", "values": {"electron_mass_mₑ": "over 50", "electron_masses_by_direction_mₑ": {"along b": "over 50", "along c": "over 50", "normal to the bc plane": "over 50"}, "electron_density_of_states_mass_mₑ": 39, "effective_density_of_conduction_states_at_300_K_per_cm3": 6.2e+21, "conduction_bottom_at": "zone-boundary point k = (0.5, 0.5, 0)", "distance_to_the_next_conduction_band_of_its_spin_eV": 0.02, "hole_mass_mₑ": 34, "hole_masses_by_direction_mₑ": {"along b": 13, "along c": "over 50", "normal to the bc plane": "over 50"}, "hole_density_of_states_mass_mₑ": 21, "effective_density_of_valence_states_at_300_K_per_cm3": 2.5e+21, "valence_top_at": "zone-boundary point k = (0, 0.5, 0.5)", "distance_to_the_next_valence_band_of_its_spin_eV": 0.0}, "structure": {"cell": {"a": 8.872, "b": 5.264, "c": 7.871, "beta": 95.44}, "sites": [["Rb", "2e", 0, 0.195, 0.25], ["Cm", "2f", 0.5, 0.1143, 0.25], ["S", "4g", 0.2776, 0.3131, 0.8426], ["O", "4g", 0.139, 0.3033, 0.9251], ["O", "4g", 0.2715, 0.1476, 0.689], ["O", "4g", 0.3145, 0.4227, 0.297], ["O", "4g", 0.4123, 0.2086, 0.9549]], "relaxed_in": "r²SCAN", "starting_structure": "a guess, made by putting other elements into another crystal's structure, with its cell estimated from like compounds, by learned potentials and a fit to DFT's volumes"}, "ground_state": {"method": "r²SCAN", "program": "dft", "energy_above_hull_meV_per_atom": 0, "magnetic_order": "antiferromagnetic"}, "notes_on_the_results": {"notes": ["The conduction band comes within 0.02 eV of its bottom at the zone-boundary point k = (0, 0.5, 0.5) too.", "Electrons, whose edge lies at the zone-boundary point k = (0.5, 0.5, 0): 97 mₑ along b, 3800 along c and over 62000 normal to the bc plane, with a harmonic mean of 280. Their band comes within 0.02 eV of that edge at the zone-boundary point k = (0, 0.5, 0.5), where the gap counts as direct. Their density-of-states mass, with all bands and valleys, is 39.3 mₑ. At the edge's own wavevector, the next band of its spin lies 0.02 eV higher. Among the states within 0.1 eV of the edge, that vertical distance is no smaller.", "Holes, whose edge lies at the zone-boundary point k = (0, 0.5, 0.5): 13.1 mₑ along b, 94 along c and 710 normal to the bc plane, with a harmonic mean of 34.0. Their density-of-states mass, with all bands and valleys, is 21.4 mₑ. At the edge's own wavevector, the next band of its spin lies 0.01 eV lower. Among the states within 0.1 eV of the edge, that vertical distance falls to zero.", "HSE06 puts a band edge in another valley, so the masses may differ from these."], "on_the_method": {"known_error": "We have no test on magnets or on bands as narrow as its electrons' and holes', whose masses depend strongly on the functional, and whose real carriers often hop as small polarons."}}, "run_times": {"this_property": ["r²SCAN single point with band energies, 5 runs (24 atoms, 120 k-points, spin-polarised): from 85 s (bands at 1 k-point) to 5.5 min (bands at 320 k-points) on 16 vCPUs (Intel Xeon), summing to 16 min.", "BoltzTraP2, band interpolation and Boltzmann transport (24 atoms, 26 bands, 102 irreducible k-points): 7 s on 4 vCPUs (Intel Xeon).", "Together these used 4.3 vCPU-hours."]}}